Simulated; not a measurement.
{"property": "segregation of a dopant, solute or vacancy to a planar fault", "host": "GaAs", "host_structure": "zinc-blende", "fault": "coherent twin boundary on (1 1 1)", "guest": "Si on a site of As, at a charge of −1", "series": ["Guests on sites of As at the coherent twin boundary on (1 1 1) in zinc-blende GaAs"], "definition": "A segregation energy is that of the cell with the guest at a site, less that with it at the reference, 7.8 Å from the fault's middle. A negative one means that the fault binds the guest. The twin is a rotated one, which keeps the crystal's polarity. The cell has a uniform background of opposite charge, and no free carriers. The record is for this charge alone, which needn't be the stable one. The fault is polar: in r²SCAN an electron's potential energy steps by +0.001 eV across it, as the height rises towards the cation face. So a negative guest lies 0.001 eV higher anywhere above the fault, until free carriers screen the step. Its energies are shifted to count from the crystal on the other side, with the repeated cell's own field taken out. Every method takes r²SCAN's step, so they agree more than they otherwise would. ", "method": "r²SCAN in VASP 6.6.1, with plane waves and PAW, in a fixed periodic cell of 240 sites, in which the faults lie 16 Å apart and the guest 13.9 Å from its images. The learned potential PET-MAD, which knows no charge, relaxed 20 starts, with the guest or its neighbours pushed off each site. r²SCAN relaxed every atom, from each ideal site, shaken and without symmetry. It took the PAW files As, Ga and Si, and our own optimiser moved the atoms. Any Bader charges are critic2's, on VASP's grid, and any moments are within the PAW spheres. The plane waves had a cutoff of 350 eV, with Gaussian smearing of 0.01 eV, and energies are taken to zero width. The k-mesh was 2×2×1, shifted off Γ. Each final structure was run with and without spin, unless it had closed shells and a gap of over 0.4 eV, and the lower state kept. HSE06 and PBEsol repeated the main sites as single points on r²SCAN's structures, at 350 and 350 eV. The structures were scaled by 1.002 for PBEsol, which brings the pure host to that functional's own volume. HSE06 began from r²SCAN's spin, at the one k-point (¼, ¼, ¼) and with a coarser grid for the orbitals, and its energies add r²SCAN's change from those to its own mesh and grid. There is no spin–orbit coupling, and no vibration or temperature. Neighbours are listed out to 3.00 Å, or to 1.22 times the nearest one's distance if that is more. The clean fault's and the perfect crystal's values are from smaller cells, with their own meshes and cutoffs. VASP's warning BRMIX is harmless where it comes from starting a charged cell with neutral atoms' densities.", "known_errors": "No segregation energy has been checked against a measurement. Wider or longer cells moved ten guests' energies by 0.003 eV (3%) on average, and at most by 0.019. A search with about three times the starts, and harder shakes, changed one of 32 cases drawn at random by over 0.01 eV: an interstitial H, by 0.08. None of those guests had a lone pair. Any checks and tests that are quoted were made in another program, our DFT code, on like cells. On 33 cases in semiconductors, the two programs' segregation energies differed on average by 0.005 eV (2%) in r²SCAN and 0.004 (2%) in HSE06, and at most by 0.04 of 1.5 eV.", "segregation_energy_on_the_site_nearest_the_fault's_middle_eV": {"r2SCAN": 0.02, "HSE06": 0.018, "PBEsol": 0.02}, "agreement": "The methods agree on the sign. They span 0.002, or 10% of their mean size.", "lowest_site_near_the_fault": {"height_ang": 4.51, "segregation_energy_eV": {"r2SCAN": -0.001, "HSE06": 0.0, "PBEsol": -0.001}}, "sites": [{"height_ang": 1.23, "segregation_energy_eV": {"r2SCAN": 0.02, "HSE06": 0.018, "PBEsol": 0.02}, "r2SCAN": {"without_the_guest": {"stacking": "hexagonal", "neighbours_ang": "3 Ga at 2.456, 1 Ga at 2.469"}, "neighbours_ang": "3 Ga at 2.376, 1 Ga at 2.390", "move_off_the_site_ang": 0.0, "bader_charge_e": -0.1, "gap_on_a_mesh_that_misses_the_band_edges_eV": 1.58}}, {"height_ang": -2.06, "segregation_energy_eV": {"r2SCAN": 0.007, "HSE06": 0.005, "PBEsol": 0.008}, "r2SCAN": {"without_the_guest": {"stacking": "cubic", "neighbours_ang": "4 Ga at 2.457"}, "neighbours_ang": "4 Ga at 2.377", "move_off_the_site_ang": 0.0, "bader_charge_e": -0.1, "gap_on_a_mesh_that_misses_the_band_edges_eV": 1.59}}, {"height_ang": 4.51, "segregation_energy_eV": {"r2SCAN": -0.001, "HSE06": 0.0, "PBEsol": -0.001}, "r2SCAN": {"without_the_guest": {"stacking": "cubic", "neighbours_ang": "4 Ga at 2.455"}, "neighbours_ang": "4 Ga at 2.375", "move_off_the_site_ang": 0.0, "bader_charge_e": -0.1, "gap_on_a_mesh_that_misses_the_band_edges_eV": 1.6}}, {"height_ang": -5.33, "segregation_energy_eV": {"r2SCAN": 0.0}, "r2SCAN": {"without_the_guest": {"stacking": "cubic", "neighbours_ang": "4 Ga at 2.456"}, "neighbours_ang": "4 Ga at 2.375", "move_off_the_site_ang": 0.0, "bader_charge_e": -0.1, "gap_on_a_mesh_that_misses_the_band_edges_eV": 1.61}}, {"height_ang": 7.78, "role": "the reference", "stands_at_eV": 0.001, "r2SCAN": {"without_the_guest": {"stacking": "cubic", "neighbours_ang": "4 Ga at 2.456"}, "neighbours_ang": "4 Ga at 2.375", "move_off_the_site_ang": 0.0, "bader_charge_e": -0.1, "gap_on_a_mesh_that_misses_the_band_edges_eV": 1.62}}], "clean_fault_r2SCAN": {"energy_mJ_per_m2": 24.1, "expansion_along_the_normal_ang": 0.014, "volume_for_each_site_ang3": 22.83}, "perfect_crystal_r2SCAN": {"space_group": "F-43m (216)", "unstrained_cell_to_which_the_indices_refer": {"a_ang": 5.672, "b_ang": 5.672, "c_ang": 5.672, "alpha": 90.0, "beta": 90.0, "gamma": 90.0}, "bulk_modulus_at_fixed_shape_and_sites_GPa": 74, "unstrained_gap_on_its_own_denser_mesh_eV": 0.98}, "structures_r2SCAN": {"about": "The atoms are those nearest the guest, in Å from it, with z along the fault's normal.", "cell_ang": [[12.032, -6.947, 0.0], [0.0, 13.893, 0.0], [0.0, 0.0, 32.775]], "at_a_height_of_1.23_ang": ["Si 0.000 0.000 0.000", "Ga 1.940 1.120 0.792", "Ga -0.001 -2.241 0.792", "Ga -1.940 1.120 0.792", "Ga 0.000 0.001 -2.390", "As 2.016 3.464 0.008", "As 4.008 0.013 0.009", "As 0.000 -2.326 3.264", "As 1.992 -3.478 0.009", "As -4.008 0.013 0.009", "As -2.016 3.464 0.009", "As 2.015 1.164 3.264", "As -1.993 -3.478 0.009", "As -2.014 1.164 3.265", "As 0.000 -2.302 -3.299", "As 1.993 1.151 -3.300", "As -1.994 1.151 -3.300"], "at_the_reference": ["Si 0.000 0.000 0.000", "Ga 1.941 1.121 0.785", "Ga -1.941 1.121 0.786", "Ga -0.001 -0.001 -2.376", "Ga -0.001 -2.242 0.786", "As 2.014 1.163 3.260", "As 0.000 -2.326 3.261", "As -2.015 1.163 3.260", "As 4.007 0.011 0.006", "As -1.994 -1.151 -3.280", "As 1.994 -1.151 -3.280", "As 1.993 -3.476 0.007", "As 0.000 2.302 -3.280", "As 2.014 3.465 0.006", "As -1.994 -3.477 0.006", "As -4.008 0.012 0.007", "As -2.014 3.465 0.007"]}, "run_times": ["r²SCAN relaxation of the perfect crystal, in VASP (2 atoms): 119 s on 16 vCPUs (AMD EPYC).", "r²SCAN relaxation of a fault, with single points of it and of the perfect crystal, in VASP, 2 runs (20 to 44 atoms): 1,407 to 1,869 s each on 32 vCPUs (AMD EPYC).", "a search of a guest's sites and forms on the learned potential PET-MAD (240 atoms): 86 s on 16 vCPUs (AMD EPYC).", "r²SCAN runs of the wide cell without a guest, in VASP, 2 runs (240 atoms): 1,151 to 3,618 s each on 32 vCPUs (AMD EPYC).", "r²SCAN relaxation and single point of a guest at one site, in VASP, 5 runs (240 atoms): 2,159 to 4,002 s each on 32 vCPUs (AMD EPYC).", "HSE06 single points on r²SCAN's structures, in VASP, 4 runs (240 atoms): 3,543 to 4,995 s each on 32 vCPUs (AMD EPYC, Intel Xeon).", "PBEsol search for the perfect crystal's volume, in VASP (2 atoms): 22 s on 16 vCPUs (Intel Xeon).", "PBEsol single points on r²SCAN's structures, in VASP, 4 runs (240 atoms): 340 to 494 s each on 32 vCPUs (AMD EPYC)."]}